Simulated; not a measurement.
{"series": "Pairs of O on a site of As with a defect on a site of Ga in zinc-blende GaAs, at the charge -2", "what_changes": "the partner", "about": "These values are gathered from the members' own records, and the series may have further members that aren't given here. A pair of members is compared in the methods that have both. The methods disagree on it if two put it in opposite orders, each by more than any stated margin, and it's otherwise too close to tell if one is within that margin. Signs are counted likewise. A percentage is null where the mean size is within the margin. Agreement between methods doesn't show that they're right.", "quantities": [{"quantity": "the relaxation volume with the Fermi level tied to the valence band's edge, in Å³", "methods_and_checks": ["Plane-wave PAW DFT, from supercells' stresses, with each method on its own lattice. Against measurements, and as a share of their mean size, HSE06 missed the volumes of 12 dopants in Si, Ge, GaAs and diamond by 20% on average, the pressure shifts of 16 levels in Si, Ge, GaAs and InP by 19%, and the traceless dipoles of 6 defects in Si and diamond by 26%, with every clear sign right. Most of those levels' shifts are largely the band's own. No other host was checked, and so no oxide or nitride."], "members": [{"member": "Mg on a site of Ga", "HSE06": -14.2, "DD-r²SCAN": -14.0, "r²SCAN": -14.2}, {"member": "a vacancy of Ga", "HSE06": -31.3, "DD-r²SCAN": -30.8, "r²SCAN": -31.1}], "agreement": {"margin": 0.7, "all methods": {"on_each_member's_sign": {"agree": 2, "disagree": 0}, "on_each_pair's_order": {"agree": 1, "disagree": 0}}, "DD-r²SCAN against HSE06": {"on_each_member's_sign": {"agree": 2, "disagree": 0}, "on_each_pair's_order": {"agree": 1, "disagree": 0}, "mean_difference": 0.35, "mean_absolute_difference_as_percent_of_the_mean_size": 1.5, "mean_absolute_difference_in_changes_between_members_as_percent_of_their_mean_size": 1.8}, "r²SCAN against HSE06": {"on_each_member's_sign": {"agree": 2, "disagree": 0}, "on_each_pair's_order": {"agree": 1, "disagree": 0}, "mean_difference": 0.1, "mean_absolute_difference_as_percent_of_the_mean_size": 0.4, "mean_absolute_difference_in_changes_between_members_as_percent_of_their_mean_size": 1.2}}}]}